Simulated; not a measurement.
{"formula": "Sr2Ag7", "space_group": "Cmcm", "property": "orbital make-up of the electronic states", "method": {"name": "r²SCAN, with Löwdin's projections of the states", "program": "our DFT code", "known_error": "In our tests on 61 crystals, our DFT code and VASP agreed within 0.05 eV on a centre and 1 point on a share nine times in ten, but another choice of orbitals often changes a share by 10 to 60% of itself, and typically moves a centre by 0.1 eV, or by 0.3 for an early metal's d and 0.7 for a metal's p."}, "notes": ["Our DFT code projects the states on free atoms' orbitals, made orthogonal by Löwdin's method, and our own script averages over energy, so counts and shares are approximate.", "A shell's centre is the mean energy of the middle 80% of its filled states, over all its element's atoms, and its marks are the means around their 10% and 90% points. Its count includes its share of the bonds, so a formally empty shell has one too.", "Energies are from the Fermi level, and states are counted down to −12 eV. A shell may have gaps between its marks, so its centre is a mean and needn't be a level. Weight in a distant band can pull a mark far out, and the centre too.", "Densities of states are of both spins, and are converged to about 5%, except beside narrow peaks and in dips. Those at the Fermi level are averaged over about 0.1 eV, so beside a steep edge they take in its tail.", "The empty d shell of Sr is projected on for the shares, and not for the counts.", "The d shell of Sr is wide enough to take in part of the neighbours' states, so its weight at the Fermi level can be too high."], "caution": "Some of these results are doubtful; see the notes after them.", "values": {"filled_shells": {"Ag 4d": {"electrons_per_atom": 9.9, "centre_eV": -4.91, "lower_mark_eV": -5.9, "upper_mark_eV": -3.9}}, "states_at_the_fermi_level_per_eV_per_atom": 0.35, "mean_states_per_eV_per_atom_in_ranges_from_the_fermi_level": {"−1.5 to 0 eV": 0.3, "−0.3 to 0 eV": 0.37, "0 to 0.3 eV": 0.32, "0 to 1.5 eV": 0.46}, "shares_at_the_fermi_level_percent": {"Sr 4d": 36, "Ag 4d": 8, "the rest": 56}, "states_at_the_fermi_level_per_eV_per_atom_of_its_element": {"Sr 4d": 0.57, "Ag 4d": 0.036}}, "structure": {"cell": {"a": 9.719, "b": 5.663, "c": 14.304}, "sites": [["Sr", "8f", 0, 0.1734, 0.1129], ["Ag", "4c", 0, 0.6639, 0.25], ["Ag", "8g", 0.2489, 0.9125, 0.25], ["Ag", "16h", 0.1708, 0.3388, 0.5781]], "relaxed_in": "r²SCAN", "starting_structure": "a guess, made by putting other elements into another crystal's structure, and relaxing or resizing it with learned potentials"}, "ground_state": {"method": "r²SCAN", "program": "our DFT code", "energy_above_hull_meV_per_atom": 20, "magnetic_order": "none"}, "notes_on_the_results": {"notes": ["Within 1.5 eV of the Fermi level the density of states, per eV and atom and averaged over about 0.1 eV, is highest (0.53) at +1.20 eV. Within 1.5 eV of the Fermi level it is lowest (0.21) at −1.00 eV.", "The rest of the states lies in shells that aren't named, such as most elements' outer s, or in no orbital, as between the atoms. At the Fermi level it is so large that the named shells are a poor description. Most metals' empty p shells aren't projected on, so their neighbours' counts and shares take in part of that weight."]}, "run_times": {"this_property": ["Our DFT code, r²SCAN single point with density of states, 2 runs (18 atoms, 147 k-points, 980-point k-mesh for the density of states): 71 s to 2.0 min each on 16 vCPUs (Intel Xeon).", "Of these, the runs added for the analysis of the shells (methods run: r²SCAN) used 19 vCPU-minutes.", "Of these, the runs added for the analysis of the Fermi level (methods run: r²SCAN) used 32 vCPU-minutes.", "A calculation may also rest on runs that weren't added for it."]}}